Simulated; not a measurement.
{"formula": "BiCu2O3", "space_group": "C2/m", "property": "Bader charges", "method": {"name": "r²SCAN+U (U = 3 eV on Cu), with Bader's analysis of the density", "program": "our DFT code", "known_error": "In our tests on over 100 crystals, our DFT code's and VASP's mean charges of an element differed by 0.01 e in the median, and by about 0.3 e at most, in perchlorates, where our DFT code's match a calculation with all the electrons."}, "notes": ["Sites are numbered by element in the order of the structure's list, and are given only where an element's atoms differ by 0.05 e or more.", "A Bader charge is not an oxidation state: in a salt it's usually smaller, and in an alloy it also counts how the atoms share the space.", "Our own script averages the atoms' charges, and gives any maximum of the density on a bond between two like atoms of a non-metal or metalloid to those atoms.", "Electrons between the atoms, as in an electride, count as an atom's unless the density has a maximum there.", "The values leave out spin–orbit coupling.", "The remaining notes are on the crystal's structure and ground state.", "r²SCAN+U can choose the wrong magnetic order, or give one to a crystal that really has none."], "caution": "The crystal's structure or ground state is in some doubt; see the notes after the results.", "structure": {"cell": {"a": 9.171, "b": 6.399, "c": 6.074, "beta": 116.32}, "sites": [["Bi", "4i", 0.3708, 0, 0.6546], ["Cu", "2a", 0, 0, 0], ["Cu", "2c", 0, 0, 0.5], ["Cu", "4e", 0.25, 0.25, 0], ["O", "4g", 0, 0.2867, 0], ["O", "8j", 0.1732, 0.2038, 0.6571]], "relaxed_in": "r²SCAN+U (U = 3 eV on Cu)", "starting_structure": "a guess, made by putting other elements into another crystal's structure, and relaxing or resizing it with learned potentials"}, "values": {"mean_charges_e": {"Bi": 1.91, "Cu": 0.81, "O": -1.18}, "charges_of_unlike_sites_e": {"Cu1": 0.56, "Cu2": 1.08, "Cu3": 0.81}, "mean_basin_volumes_Å3": {"Bi": 18.2, "Cu": 12.7, "O": 12.1}}, "ground_state": {"method": "r²SCAN+U", "program": "our DFT code", "energy_above_hull_meV_per_atom": 97, "magnetic_order": "ferrimagnetic", "kind_of_order_is_decided_in_this_method": false}, "notes_on_the_results": {"notes": ["The remaining notes are on the crystal's structure and ground state.", "The crystal's relaxation began in space group P2_1/c with 24 atoms in the primitive cell, and ended within 0.03 Å of the higher symmetry of space group C2/m.", "The crystal comes out as a metal with its U, which suits insulators: a U favours moments, and an order of charges or orbitals that would open a gap can be missed."]}, "run_times": {"this_property": ["Our DFT code, r²SCAN+U single point with Bader charges (24 atoms, 120 k-points, spin-polarised): 63 s on 16 vCPUs (Intel Xeon)."]}}